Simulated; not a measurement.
{"material": "F-43m BAs(110) on I4/mmm SrO₂(001)", "family": "junctions of semiconductors and insulators", "design": {"substrate": "SrO2", "film": "BAs", "fit": 1}, "method": "One abrupt interface between two stoichiometric slabs in vacuum, at 0 K, with the film strained to the substrate. Indices are on the axes of each space group's standard setting. Each crystal was relaxed beforehand in r²SCAN+rVV10 in VASP. The learned potential PET-MAD ranked its faces and endings, and with D3 chose the arrangement, and but for magnetic metals and some other magnets set the film's thinning and inner displacements and each slab's far face, which DFT holds as they are. r²SCAN+rVV10 in our DFT code (PAW, 480 eV, dipole correction) relaxed up to 6 Å on each side of the interface, and the same atoms of each slab alone, for up to three pairs of endings. The values are those of the pair with the highest work of separation less the cost of its two cuts, which is the potential's less what the bare slabs gain in DFT. Band edges are those of the unstrained bulk crystals in HSE06, plus any spin–orbit shift from r²SCAN in VASP, lined up by the atoms' potentials in each slab's middle, and followed to the interface along any field there.", "check_against_measurements": {"summary": "The valence offsets were compared with published measurements on 103 pairs, whatever face was measured, and the conduction offsets on 40, many of them derived from measured gaps. They were 0.91 and 0.93 eV off (root mean square). Half of the valence offsets were within 0.38 eV, but 19 missed by over 1 eV, and the worst by 3.9 eV. Sorted afterwards, those with a face that is said to be made neutral by a partly filled plane, or with a warning of a field, did no better than predicting no change, and those with a gap of over 6 eV were about 1.2 eV off. The work and the dipole are unchecked. About a fifth of the library was added after this comparison: most of its magnets, ordered alloys and semimetals, every crystal of over 24 atoms, and those with Pr, Nd or a noble gas.", "properties": {"valence offset": {"bar": "missed, with a mean error in a change of 0.92 eV, against a bar of 0.35 and 1.76 for predicting no change", "least_change_taken_as_resolved": "0.95 eV"}, "conduction offset": {"bar": "missed, with a mean error in a change of 0.70 eV, against a bar of 0.35 and 1.42 for predicting no change", "least_change_taken_as_resolved": "0.95 eV"}}}, "known_limit": "Our DFT code often warns that a k-mesh, which is shifted off Γ, lacks the crystal's symmetry. For 107 bulk crystals with that warning, the HSE06 gaps were within 0.1 eV of VASP's. Its effect on the slabs is untested.", "warnings": ["Nothing tests how far the two crystals would react in time, or whether this interface could be grown. Other faces, endings or oxygen contents can give very different values."], "substrate": {"formula": "SrO2", "space_group": "I4/mmm", "lattice_lengths_A": [3.532, 3.532, 6.64], "face": "(001)", "cells_in_the_ending": 1, "outer_planes_before_relaxing": "O, Sr at 0.7 Å, O at 1.5 Å", "on_the_relaxed_bare_face": "each element's outermost atom lies at a depth of 0.0 Å for O and 0.8 Å for Sr", "hse06_gap_eV": 4.7, "r2scan_rvv10_gap_without_spin_orbit_coupling_eV": 3.46, "spin_orbit_coupling_included": true, "bare_ionisation_energy_eV": 5.97, "bare_electron_affinity_eV": 1.27}, "film": {"formula": "BAs", "space_group": "F-43m", "lattice_lengths_A": [4.78, 4.78, 4.78], "face": "(110)", "cells_in_the_ending": 1, "outer_planes_before_relaxing": "BAs, BAs at 1.7 Å", "on_the_relaxed_bare_face": "each element's outermost atom lies at a depth of 0.0 Å for As and 0.5 Å for B", "note": "The lattice lengths are the unstrained crystal's, and the bare levels the strained film's.", "hse06_gap_eV": 1.75, "r2scan_rvv10_gap_without_spin_orbit_coupling_eV": 1.34, "spin_orbit_coupling_included": true, "bare_ionisation_energy_eV": 5.57, "bare_electron_affinity_eV": 3.81}, "fit": "3 cells of BAs(110) on 4 of SrO₂(001), with [001] along [110], in 49.9 Å² and 156 atoms; the film is strained by +4.5% and −1.5% in the plane and −0.6% along its normal", "values": {"valence_offset_eV": 0.73, "conduction_offset_eV": -2.22, "work_of_separation_J_per_m2": 0.33, "shortest_distance_across_A": 2.9, "interface_dipole_eV": 0.32, "alignment": "straddling (type I), with the lower conduction edge in BAs and the higher valence edge in BAs"}, "standard_errors": {}, "definitions": {"valence_offset_eV": "The film's valence edge less the substrate's.", "conduction_offset_eV": "The film's conduction edge less the substrate's.", "work_of_separation_J_per_m2": "The energy to part the interface into two relaxed slabs, with the film still strained.", "shortest_distance_across_A": "The shortest distance between an atom of the substrate and one of the film.", "interface_dipole_eV": "How far joining raises the film's levels against the substrate's, from where a common vacuum level puts them."}, "search": ["the learned potential PET-MAD, with D3's dispersion, relaxed 32 placings, and has a work of separation of 0.36 J/m² for this one", "SrO₂ ends, before relaxing and in one cell of its face, in O, Sr at 0.7 Å, O at 1.5 Å", "BAs ends, before relaxing and in one cell of its face, in BAs, BAs at 1.7 Å"], "other_endings": [], "bonding": "shortest distance across 2.90 Å (As–O, the film's atom first); contacts within 1.17 times their covalent radii and 0.7 Å of both atoms' shortest: As–Sr 4.0 per nm² at 3.64 Å", "structure": {"cell_A": [[3.532, 3.532, 0.0], [-7.063, 7.063, 0.0], [0.0, 0.0, 56.0]], "symbols": "O Sr O O Sr O O Sr O O Sr O O Sr O O Sr O O Sr O O Sr O O Sr O O Sr O O Sr O O Sr O O Sr O O Sr O O Sr O O Sr O O Sr O O Sr O O Sr O O Sr O O Sr O O Sr O O Sr O O Sr O B As B As B As B As B As B As B As B As B As B As B As B As B As B As B As B As B As B As B As B As B As B As B As B As B As B As B As B As B As B As B As B As B As B As B As B As B As B As B As B As B As B As", "substrate_atoms": 72, "positions_from_the_learned_potential_A": [[-0.0, 7.06, 6.57], [-1.77, 5.29, 7.37], [-0.0, 7.06, 8.08], [-1.78, 5.3, 9.93], [-0.0, 7.06, 10.68], [-1.77, 5.3, 11.42], [-3.53, 3.53, 13.24], [-1.77, 5.3, 13.99], [-3.53, 3.53, 14.74], [-1.77, 5.3, 16.56], [-3.53, 3.53, 17.31], [-1.77, 5.3, 18.06], [-3.53, 3.53, 19.88], [-1.76, 5.3, 20.64], [-3.53, 3.53, 21.37], [-1.75, 5.31, 23.23], [-3.53, 3.54, 24.02], [-1.76, 5.3, 24.73], [-3.54, 7.06, 6.57], [-1.77, 8.82, 7.37], [-3.53, 7.06, 8.08], [-1.78, 8.83, 9.93], [-3.54, 7.06, 10.68], [-1.77, 8.83, 11.42], [-3.53, 7.06, 13.24], [-1.77, 8.83, 13.99], [-3.53, 7.06, 14.74], [-1.77, 8.83, 16.56], [-3.53, 7.06, 17.31], [-1.77, 8.83, 18.06], [-3.53, 7.06, 19.88], [-1.77, 8.83, 20.63], [-3.53, 7.06, 21.37], [-1.78, 8.83, 23.18], [-3.54, 7.06, 23.91], [-1.77, 8.82, 24.67], [-3.54, 10.59, 6.57], [-5.3, 8.82, 7.37], [-3.53, 10.59, 8.08], [1.76, 1.77, 9.93], [3.53, 3.53, 10.68], [1.77, 1.77, 11.42], [0.0, 0.0, 13.24], [1.77, 1.77, 13.99], [0.0, 0.0, 14.74], [1.77, 1.77, 16.56], [0.0, 0.0, 17.31], [1.77, 1.77, 18.06], [0.0, 0.0, 19.88], [-5.3, 8.83, 20.64], [-7.06, 7.06, 21.37], [1.77, 1.78, 23.23], [-7.06, 7.06, 24.02], [-5.29, 8.83, 24.73], [-0.0, 3.52, 6.57], [1.76, 5.29, 7.37], [-0.0, 3.53, 8.08], [1.76, 5.3, 9.93], [-0.0, 3.53, 10.68], [1.77, 5.3, 11.42], [0.0, 3.53, 13.24], [-1.77, 1.77, 13.99], [0.0, 3.53, 14.74], [-1.77, 1.77, 16.56], [0.0, 3.53, 17.31], [-1.77, 1.77, 18.06], [0.0, 3.53, 19.88], [1.77, 5.29, 20.64], [0.0, 3.53, 21.37], [1.75, 5.29, 23.17], [-0.0, 3.53, 23.9], [-1.76, 1.77, 24.68], [-1.0, 7.26, 48.91], [-0.54, 5.36, 49.43], [-1.4, 4.5, 47.66], [-3.43, 4.83, 47.66], [-0.82, 7.44, 45.97], [-0.53, 5.38, 45.97], [-1.4, 4.5, 44.3], [-3.46, 4.79, 44.3], [-0.81, 7.45, 42.62], [-0.52, 5.38, 42.62], [-1.4, 4.5, 40.94], [-3.46, 4.79, 40.94], [-0.81, 7.45, 39.26], [-0.52, 5.38, 39.26], [-1.4, 4.5, 37.58], [-3.46, 4.79, 37.58], [-0.81, 7.45, 35.9], [-0.52, 5.38, 35.9], [-1.4, 4.5, 34.22], [-3.46, 4.79, 34.22], [-0.81, 7.45, 32.54], [-0.52, 5.38, 32.54], [-1.41, 4.5, 30.88], [-3.47, 4.79, 30.87], [-0.82, 7.45, 29.19], [-0.49, 5.42, 29.19], [-1.58, 4.33, 27.92], [-3.48, 4.76, 27.43], [-3.35, 9.62, 48.91], [-2.9, 7.72, 49.43], [-3.76, 6.86, 47.66], [-5.79, 7.18, 47.66], [-3.17, 9.8, 45.97], [-2.88, 7.74, 45.97], [-3.76, 6.86, 44.3], [-5.82, 7.15, 44.3], [-3.17, 9.8, 42.62], [-2.87, 7.74, 42.62], [-3.76, 6.86, 40.94], [-5.82, 7.15, 40.94], [-3.17, 9.8, 39.26], [-2.87, 7.74, 39.26], [-3.76, 6.86, 37.58], [-5.82, 7.15, 37.58], [-3.17, 9.8, 35.9], [-2.87, 7.74, 35.9], [-3.76, 6.86, 34.22], [-5.82, 7.15, 34.22], [-3.17, 9.8, 32.54], [-2.87, 7.74, 32.54], [-3.76, 6.85, 30.87], [-5.82, 7.14, 30.87], [-3.16, 9.79, 29.18], [-2.86, 7.76, 29.17], [-3.95, 6.67, 27.88], [-5.86, 7.13, 27.43], [1.36, 4.91, 48.91], [1.81, 3.01, 49.43], [0.95, 2.15, 47.66], [-1.08, 2.47, 47.66], [1.54, 5.09, 45.97], [1.83, 3.03, 45.97], [0.95, 2.15, 44.3], [-1.11, 2.44, 44.3], [1.54, 5.09, 42.62], [1.83, 3.03, 42.62], [0.95, 2.15, 40.94], [-1.11, 2.44, 40.94], [1.54, 5.09, 39.26], [1.83, 3.03, 39.26], [0.95, 2.15, 37.58], [-1.11, 2.44, 37.58], [1.54, 5.09, 35.9], [1.83, 3.03, 35.9], [0.95, 2.15, 34.22], [-1.11, 2.44, 34.22], [1.54, 5.09, 32.54], [1.83, 3.03, 32.54], [0.95, 2.14, 30.88], [-1.11, 2.44, 30.88], [1.54, 5.09, 29.2], [1.87, 3.06, 29.19], [0.78, 1.98, 27.92], [-1.12, 2.44, 27.47]], "relaxed_positions_A": [[-0.0, 7.06, 6.57], [-1.77, 5.29, 7.37], [-0.0, 7.06, 8.08], [-1.78, 5.3, 9.93], [-0.0, 7.06, 10.68], [-1.77, 5.3, 11.42], [-3.53, 3.53, 13.24], [-1.77, 5.3, 13.99], [-3.53, 3.53, 14.74], [-1.77, 5.3, 16.56], [-3.53, 3.53, 17.31], [-1.77, 5.3, 18.06], [-3.53, 3.53, 19.88], [-1.77, 5.3, 20.62], [-3.53, 3.54, 21.37], [-1.75, 5.29, 23.23], [-3.54, 3.53, 23.95], [-1.78, 5.31, 24.74], [-3.54, 7.06, 6.57], [-1.77, 8.82, 7.37], [-3.53, 7.06, 8.08], [-1.78, 8.83, 9.93], [-3.54, 7.06, 10.68], [-1.77, 8.83, 11.42], [-3.53, 7.06, 13.24], [-1.77, 8.83, 13.99], [-3.53, 7.06, 14.74], [-1.77, 8.83, 16.56], [-3.53, 7.06, 17.31], [-1.77, 8.83, 18.06], [-3.53, 7.06, 19.88], [-1.77, 8.83, 20.62], [-3.53, 7.06, 21.36], [-1.78, 8.82, 23.17], [-3.54, 7.06, 23.86], [-1.77, 8.83, 24.67], [-3.54, 10.59, 6.57], [-5.3, 8.82, 7.37], [-3.53, 10.59, 8.08], [1.76, 1.77, 9.93], [3.53, 3.53, 10.68], [1.77, 1.77, 11.42], [0.0, 0.0, 13.24], [1.77, 1.77, 13.99], [0.0, 0.0, 14.74], [1.77, 1.77, 16.56], [0.0, 0.0, 17.31], [1.77, 1.77, 18.06], [0.0, 0.0, 19.88], [-5.3, 8.83, 20.62], [-7.06, 7.06, 21.37], [1.76, 1.78, 23.23], [-7.06, 7.06, 23.95], [-5.29, 8.81, 24.74], [-0.0, 3.52, 6.57], [1.76, 5.29, 7.37], [-0.0, 3.53, 8.08], [1.76, 5.3, 9.93], [-0.0, 3.53, 10.68], [1.77, 5.3, 11.42], [0.0, 3.53, 13.24], [-1.77, 1.77, 13.99], [0.0, 3.53, 14.74], [-1.77, 1.77, 16.56], [0.0, 3.53, 17.31], [-1.77, 1.77, 18.06], [0.0, 3.53, 19.88], [1.76, 5.3, 20.63], [-0.01, 3.53, 21.36], [1.75, 5.28, 23.16], [-0.01, 3.53, 23.87], [-1.76, 1.77, 24.67], [-0.99, 7.28, 48.88], [-0.54, 5.37, 49.39], [-1.39, 4.51, 47.62], [-3.42, 4.84, 47.62], [-0.81, 7.45, 45.93], [-0.52, 5.39, 45.94], [-1.39, 4.51, 44.27], [-3.46, 4.8, 44.27], [-0.8, 7.46, 42.59], [-0.51, 5.39, 42.59], [-1.39, 4.51, 40.91], [-3.46, 4.8, 40.91], [-0.8, 7.46, 39.23], [-0.51, 5.39, 39.23], [-1.39, 4.51, 37.55], [-3.46, 4.8, 37.55], [-0.8, 7.46, 35.87], [-0.51, 5.39, 35.87], [-1.39, 4.51, 34.19], [-3.46, 4.8, 34.19], [-0.8, 7.46, 32.51], [-0.51, 5.39, 32.51], [-1.4, 4.51, 30.84], [-3.46, 4.8, 30.83], [-0.81, 7.46, 29.16], [-0.48, 5.43, 29.15], [-1.58, 4.33, 27.9], [-3.48, 4.76, 27.38], [-3.34, 9.63, 48.88], [-2.89, 7.73, 49.39], [-3.75, 6.87, 47.62], [-5.78, 7.19, 47.62], [-3.17, 9.81, 45.93], [-2.87, 7.75, 45.94], [-3.75, 6.87, 44.27], [-5.81, 7.16, 44.27], [-3.16, 9.81, 42.59], [-2.87, 7.75, 42.59], [-3.75, 6.87, 40.91], [-5.81, 7.16, 40.91], [-3.16, 9.81, 39.23], [-2.87, 7.75, 39.23], [-3.75, 6.87, 37.55], [-5.81, 7.16, 37.55], [-3.16, 9.81, 35.87], [-2.87, 7.75, 35.87], [-3.75, 6.87, 34.19], [-5.81, 7.16, 34.19], [-3.16, 9.81, 32.51], [-2.87, 7.75, 32.51], [-3.76, 6.86, 30.84], [-5.81, 7.16, 30.83], [-3.16, 9.81, 29.16], [-2.84, 7.77, 29.14], [-3.95, 6.67, 27.88], [-5.85, 7.14, 27.38], [1.37, 4.92, 48.88], [1.82, 3.02, 49.39], [0.96, 2.16, 47.62], [-1.07, 2.48, 47.62], [1.54, 5.1, 45.93], [1.83, 3.04, 45.94], [0.96, 2.16, 44.27], [-1.1, 2.45, 44.27], [1.55, 5.1, 42.59], [1.84, 3.04, 42.59], [0.96, 2.16, 40.91], [-1.1, 2.45, 40.91], [1.55, 5.1, 39.23], [1.84, 3.04, 39.23], [0.96, 2.16, 37.55], [-1.1, 2.45, 37.55], [1.55, 5.1, 35.87], [1.84, 3.04, 35.87], [0.96, 2.16, 34.19], [-1.1, 2.45, 34.19], [1.55, 5.1, 32.51], [1.84, 3.04, 32.51], [0.95, 2.15, 30.84], [-1.1, 2.45, 30.83], [1.55, 5.1, 29.17], [1.88, 3.07, 29.15], [0.78, 1.97, 27.9], [-1.12, 2.43, 27.42]], "largest_force_eV_per_A": 0.05}, "run_times": ["structure search with the learned potential PET-MAD and D3 (156 atoms): 258 s on 16 vCPUs (AMD EPYC).", "r²SCAN+rVV10 potentials and edges of a bulk crystal in our DFT code, 2 runs (2 to 3 atoms): 4 to 7 s each on 16 vCPUs (AMD EPYC, Intel Xeon).", "HSE06 band edges of a bulk crystal in our DFT code, 2 runs (2 to 3 atoms): 8 s each on 16 vCPUs (Intel Xeon).", "r²SCAN+rVV10 relaxation of a slab in our DFT code, 3 runs (72 to 156 atoms): 69 to 749 s each on 16 vCPUs (AMD EPYC).", "r²SCAN+rVV10 single point of a slab in our DFT code, 3 runs (72 to 156 atoms): 24 to 175 s each on 16 vCPUs (AMD EPYC, Intel Xeon)."]}